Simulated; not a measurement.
{"formula": "AcCmN2", "space_group": "R-3m", "property": "Bader charges", "method": {"name": "r²SCAN, with Bader's analysis of the density", "program": "our DFT code", "known_error": "In our tests on over 100 crystals, our DFT code's and VASP's mean charges of an element differed by 0.01 e in the median, and by about 0.3 e at most, in perchlorates, where our DFT code's match a calculation with all the electrons."}, "notes": ["A Bader charge is not an oxidation state: in a salt it's usually smaller, and in an alloy it also counts how the atoms share the space.", "Our own script averages the atoms' charges, and gives any maximum of the density on a bond between two like atoms of a non-metal or metalloid to those atoms.", "Electrons between the atoms, as in an electride, count as an atom's unless the density has a maximum there.", "The values leave out spin–orbit coupling.", "The remaining notes are on the crystal's structure and ground state.", "Nearly all the compounds of Cm from which the hull is built are copies of like elements' compounds, so a missing competing phase is likelier than usual.", "r²SCAN can choose the wrong magnetic order in a metal."], "caution": "The crystal's structure or ground state is in some doubt; see the notes after the results.", "values": {"mean_charges_e": {"Ac": 1.89, "Cm": 1.8, "N": -1.84}, "mean_basin_volumes_Å3": {"Ac": 22.3, "Cm": 18.7, "N": 16.4}}, "structure": {"cell": {"a": 3.727, "c": 18.411}, "sites": [["Ac", "3a", 0, 0, 0], ["Cm", "3b", 0, 0, 0.5], ["N", "6c", 0, 0, 0.2436]], "relaxed_in": "r²SCAN", "starting_structure": "a guess, made by putting other elements into another crystal's structure, with its cell estimated from like compounds, by learned potentials and a fit to DFT's volumes"}, "ground_state": {"method": "r²SCAN", "program": "our DFT code", "energy_above_hull_meV_per_atom": 67, "magnetic_order": "ferromagnetic"}, "notes_on_the_results": {"notes": ["The remaining notes are on the crystal's structure and ground state.", "The ground state's bands, in r²SCAN, touch or overlap only slightly, and that functional can close a real gap."]}, "run_times": {"this_property": ["Our DFT code, r²SCAN single point with Bader charges (4 atoms, 3,136 k-points, spin-polarised): 28 s on 16 vCPUs (Intel Xeon)."]}}